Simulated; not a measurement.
{"formula": "V9Se8", "space_group": "P1", "property": "magnetic ground state among collinear orders", "method": {"name": "r²SCAN", "program": "dft", "known_error": "On insulators without a U in our tests, it told rightly whether a magnet has a net moment or is an antiferromagnet in 124 of 135, missed measured ordered moments by 0.4 μB on average, and gave an order to 9 of 22 that really have none. Its competing phases and elements may have used one too. Put on one zero, their energies agreed within 0.13 meV per atom in nine of ten, but about one magnetic run in fifty ended in another state."}, "notes": ["The moments are spins alone, and a site's is that within a sphere whose radius is about 0.4 of its atom's shortest bond.", "A label such as V1 counts that element's sites, in the structure's order."], "caution": "Some of these results are doubtful; see the notes after them.", "values": {"magnetic_order": "antiferromagnetic", "kind_of_order_is_decided_in_this_method": true, "net_moment_μB_per_formula_unit": 0.0, "site_moments_μB": {"V1": [1.93, -1.93], "V2": [1.84, -1.84], "V3": [1.88, -1.88], "V4": [1.86, -1.86], "V5": [1.91, -1.91], "V6": [1.94, -1.94], "V7": [1.83, -1.83], "V8": [1.59, -1.59], "V9": [1.62, -1.62], "Se1": [0.03, -0.03]}, "list_of_orders": [{"order": "the ground state's order (spins opposed in all of the V4–V9 pairs at 2.54 Å, all of the V2–V8 pairs at 2.71 Å, all of the V6–V8 pairs at 2.73 Å, none of the V2–V6 pairs at 3.22 Å, all of the V4–V5 pairs at 3.72 Å, all of the V6–V9 pairs at 4.64 Å, all of the V4–V6 pairs at 4.65 Å and half of the V4–V7 pairs at 4.66 Å)", "energy_meV_per_magnetic_atom": -3.5}, {"order": "spins opposed in all of the V4–V9 pairs at 2.54 Å, all of the V2–V8 pairs at 2.71 Å, all of the V6–V8 pairs at 2.73 Å, none of the V2–V6 pairs at 3.22 Å, none of the V4–V5 pairs at 3.72 Å, all of the V6–V9 pairs at 4.64 Å, none of the V4–V6 pairs at 4.65 Å and all of the V4–V7 pairs at 4.66 Å", "energy_meV_per_magnetic_atom": 0}, {"order": "spins opposed in all of the V4–V9 pairs at 2.54 Å, all of the V2–V8 pairs at 2.71 Å, all of the V6–V8 pairs at 2.73 Å, all of the V2–V6 pairs at 3.22 Å, all of the V4–V5 pairs at 3.72 Å, none of the V6–V9 pairs at 4.64 Å, all of the V4–V6 pairs at 4.65 Å and half of the V4–V7 pairs at 4.66 Å", "energy_meV_per_magnetic_atom": 11.1}]}, "structure": {"cell": {"a": 6.75, "b": 6.986, "c": 7.318, "alpha": 74.93, "beta": 74.44, "gamma": 88.69}, "sites": [["V", "1a", 0, 0, 0], ["V", "1a", 0.0105, 0.9862, 0.5021], ["V", "1a", 0.178, 0.3723, 0.862], ["V", "1a", 0.2243, 0.3824, 0.3466], ["V", "1a", 0.6702, 0.2269, 0.0262], ["V", "1a", 0.8502, 0.6155, 0.3878], ["V", "1a", 0.8457, 0.6028, 0.8821], ["V", "1a", 0.919, 0.2952, 0.6656], ["V", "1a", 0.9276, 0.3014, 0.2197], ["Se", "1a", 0.136, 0.6364, 0.5542], ["Se", "1a", 0.1389, 0.6446, 0.0562], ["Se", "1a", 0.2633, 0.1175, 0.6501], ["Se", "1a", 0.2693, 0.1106, 0.1577], ["Se", "1a", 0.5895, 0.4897, 0.7298], ["Se", "1a", 0.6051, 0.4985, 0.2244], ["Se", "1a", 0.7232, 0.9568, 0.829], ["Se", "1a", 0.7243, 0.9672, 0.3355]], "relaxed_in": "r²SCAN", "starting_structure": "a guess, made by putting other elements into another crystal's structure, and relaxing or resizing it with learned potentials"}, "ground_state": {"method": "r²SCAN", "program": "dft", "energy_above_hull_meV_per_atom": 97}, "notes_on_the_results": {"notes": ["By their coarse meshes of k-points, the list's energies can be several meV off.", "Spins are opposed in all of the V4–V9 pairs at 2.55 Å and in all of the V4–V8 pairs at 2.61 Å.", "This is the lowest state found from 48 collinear starts. The list's distances and energies, per V, are from rougher runs with fewer k-points, on the structure relaxed from parallel spins. With the two compared states relaxed and with the full k-points, this state lies 5.2 meV per V below the state that parallel spins led to. Some spins of a parallel start turned over by themselves, so there is no relaxed parallel state to compare with. The list leaves out further states, from +17.2 up.", "Without a U, the gap in r²SCAN of a compound with moments on an open d shell can be several times too narrow."]}}